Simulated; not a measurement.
{"property": "segregation of a dopant, solute or vacancy to a planar fault", "host": "SiC", "host_structure": "4H", "fault": "triple Shockley stacking fault (5,3) on (0 0 0 1)", "guest": "interstitial Na, at a charge of +1", "series": ["Interstitials at the triple Shockley stacking fault (5,3) on (0 0 0 1) in 4H-SiC"], "definition": "A segregation energy is that of the cell with the guest at a site, less that with it at the reference, 15.1 Å from the fault's middle. A negative one means that the fault binds the guest. The fault's numbers are Zhdanov's, counted towards the Si face. The cell has a uniform background of opposite charge, and no free carriers. The record is for this charge alone, which needn't be the stable one. The fault is polar: in r²SCAN an electron's potential energy steps by −0.251 eV across it, as the height rises towards the cation face. So a positive guest lies 0.251 eV higher anywhere above the fault, until free carriers screen the step. Its energies are shifted to count from the crystal on the other side, with the repeated cell's own field taken out. Every method takes r²SCAN's step, so they agree more than they otherwise would. ", "method": "r²SCAN in VASP 6.6.1, with plane waves and PAW, in a fixed periodic cell of 288 sites, in which the faults lie 30 Å apart and the guest 10.7 Å from its images. The learned potential PET-MAD, which knows no charge, relaxed 37 starts, in the empty spheres and bonds near the fault and far from it. r²SCAN relaxed every atom from 28 starts, among them the potential's lowest forms, shaken and without symmetry. It took the PAW files C, Si and Na_pv, and our own optimiser moved the atoms. Any Bader charges are critic2's, on VASP's grid, and any moments are within the PAW spheres. The plane waves had a cutoff of 500 eV, with Gaussian smearing of 0.01 eV, and energies are taken to zero width. The k-mesh was 2×2×1, shifted off Γ. Each final structure was run with and without spin, unless it had closed shells and a gap of over 0.4 eV, and the lower state kept. HSE06 and PBEsol repeated the main sites as single points on r²SCAN's structures, at 500 and 500 eV. The structures were scaled by 1.001 for PBEsol, which brings the pure host to that functional's own volume. HSE06 began from r²SCAN's spin, at the one k-point (¼, ¼, ¼) and with a coarser grid for the orbitals, and its energies add r²SCAN's change from those to its own mesh and grid. There is no spin–orbit coupling, and no vibration or temperature. Neighbours are listed out to 2.30 Å, or to 1.22 times the nearest one's distance if that is more. The clean fault's and the perfect crystal's values are from smaller cells, with their own meshes and cutoffs. VASP's warning BRMIX is harmless where it comes from starting a charged cell with neutral atoms' densities.", "known_errors": "No segregation energy has been checked against a measurement. Wider or longer cells moved ten guests' energies by 0.003 eV (3%) on average, and at most by 0.019. A search with about three times the starts, and harder shakes, changed one of 32 cases drawn at random by over 0.01 eV: an interstitial H, by 0.08. None of those guests had a lone pair. Any checks and tests that are quoted were made in another program, our DFT code, on like cells. On 33 cases in semiconductors, the two programs' segregation energies differed on average by 0.005 eV (2%) in r²SCAN and 0.004 (2%) in HSE06, and at most by 0.04 of 1.5 eV.", "segregation_energy_on_the_lowest_site_found_near_the_fault's_middle_eV": {"r2SCAN": 0.19, "HSE06": 0.193, "PBEsol": 0.189}, "agreement": "The methods agree on the sign. They span 0.004, or 2% of their mean size.", "sites": [{"height_ang": 0.3, "segregation_energy_eV": {"r2SCAN": 1.572}, "r2SCAN": {"neighbours_ang": "4 C at 1.986, 3 Si at 2.320, 3 Si at 2.326", "bader_charge_e": 0.7, "gap_on_a_mesh_that_misses_the_band_edges_eV": 2.04}}, {"height_ang": -0.31, "segregation_energy_eV": {"r2SCAN": 1.951}, "r2SCAN": {"neighbours_ang": "4 Si at 2.110, 3 C at 2.207, 3 C at 2.219", "bader_charge_e": 0.7, "gap_on_a_mesh_that_misses_the_band_edges_eV": 2.0}}, {"height_ang": -2.21, "segregation_energy_eV": {"r2SCAN": 1.525, "HSE06": 1.513, "PBEsol": 1.445}, "r2SCAN": {"neighbours_ang": "4 C at 1.986, 4 Si at 2.320, 2 Si at 2.325", "bader_charge_e": 0.7, "gap_on_a_mesh_that_misses_the_band_edges_eV": 2.01}}, {"height_ang": 2.49, "segregation_energy_eV": {"r2SCAN": 0.19, "HSE06": 0.193, "PBEsol": 0.189}, "r2SCAN": {"neighbours_ang": "3 C at 2.087, 3 Si at 2.187, 3 C at 2.367, 3 Si at 2.474", "bader_charge_e": 0.7, "gap_on_a_mesh_that_misses_the_band_edges_eV": 2.1}}, {"height_ang": -2.83, "segregation_energy_eV": {"r2SCAN": 1.906}, "r2SCAN": {"neighbours_ang": "4 Si at 2.109, 3 C at 2.210, 3 C at 2.218", "bader_charge_e": 0.7, "gap_on_a_mesh_that_misses_the_band_edges_eV": 1.99}}, {"height_ang": -4.73, "segregation_energy_eV": {"r2SCAN": 1.459}, "r2SCAN": {"neighbours_ang": "4 C at 1.986, 3 Si at 2.319, 3 Si at 2.324", "bader_charge_e": 0.7, "gap_on_a_mesh_that_misses_the_band_edges_eV": 2.06}}, {"height_ang": 4.73, "segregation_energy_eV": {"r2SCAN": 1.984}, "r2SCAN": {"neighbours_ang": "1 Si at 2.104, 3 Si at 2.110, 3 C at 2.207, 3 C at 2.216", "bader_charge_e": 0.7, "gap_on_a_mesh_that_misses_the_band_edges_eV": 2.21}}, {"height_ang": -12.28, "segregation_energy_eV": {"r2SCAN": 1.393}, "r2SCAN": {"neighbours_ang": "4 C at 1.986, 3 Si at 2.320, 3 Si at 2.326", "bader_charge_e": 0.7, "gap_on_a_mesh_that_misses_the_band_edges_eV": 2.4}}, {"height_ang": 12.28, "segregation_energy_eV": {"r2SCAN": 2.024}, "r2SCAN": {"neighbours_ang": "4 Si at 2.110, 3 C at 2.205, 3 C at 2.218", "bader_charge_e": 0.7, "gap_on_a_mesh_that_misses_the_band_edges_eV": 2.45}}, {"height_ang": -12.88, "segregation_energy_eV": {"r2SCAN": 1.773}, "r2SCAN": {"neighbours_ang": "1 Si at 2.106, 3 Si at 2.111, 3 C at 2.205, 3 C at 2.218", "bader_charge_e": 0.7, "gap_on_a_mesh_that_misses_the_band_edges_eV": 2.42}}, {"height_ang": 12.89, "segregation_energy_eV": {"r2SCAN": 1.645}, "r2SCAN": {"neighbours_ang": "4 C at 1.986, 3 Si at 2.320, 3 Si at 2.325", "bader_charge_e": 0.7, "gap_on_a_mesh_that_misses_the_band_edges_eV": 2.46}}, {"height_ang": 15.08, "role": "the reference", "stands_at_eV": 0.251, "r2SCAN": {"neighbours_ang": "3 C at 2.087, 3 Si at 2.187, 3 C at 2.367, 3 Si at 2.474", "bader_charge_e": 0.7, "gap_on_a_mesh_that_misses_the_band_edges_eV": 2.48}}], "clean_fault_r2SCAN": {"energy_mJ_per_m2": -3.8, "expansion_along_the_normal_ang": -0.014, "volume_for_each_site_ang3": 10.31}, "perfect_crystal_r2SCAN": {"space_group": "P6_3mc (186)", "unstrained_cell_to_which_the_indices_refer": {"a_ang": 3.076, "b_ang": 3.076, "c_ang": 10.071, "alpha": 90.0, "beta": 90.0, "gamma": 120.0}, "bulk_modulus_at_fixed_shape_and_sites_GPa": 228, "unstrained_gap_on_its_own_denser_mesh_eV": 2.61}, "structures_r2SCAN": {"about": "The atoms are those nearest the guest, in Å from it, with z along the fault's normal.", "cell_ang": [[9.228, -5.328, 0.0], [0.0, 10.655, 0.0], [-1.538, -0.888, 30.199]], "at_a_height_of_2.49_ang": ["Na 0.000 0.000 0.000", "C -1.593 -0.920 0.985", "C 0.000 1.840 0.985", "C 1.593 -0.919 0.985", "Si -1.681 -0.971 -1.006", "Si 0.000 1.942 -1.006", "Si 1.682 -0.971 -1.006", "C 1.541 0.890 -1.561", "C 0.000 -1.779 -1.561", "C -1.540 0.889 -1.561", "Si 1.595 0.921 1.651", "Si 0.000 -1.842 1.651", "Si -1.595 0.921 1.651"], "at_the_reference": ["Na 0.000 0.000 0.000", "C -1.593 -0.920 0.986", "C 0.000 1.839 0.986", "C 1.593 -0.920 0.986", "Si -0.001 1.942 -1.006", "Si 1.681 -0.972 -1.006", "Si -1.683 -0.971 -1.005", "C 1.540 0.889 -1.561", "C -0.001 -1.779 -1.561", "C -1.541 0.889 -1.561", "Si 1.595 0.921 1.652", "Si 0.000 -1.842 1.652", "Si -1.595 0.921 1.652"]}, "run_times": ["r²SCAN relaxation of the perfect crystal, in VASP (8 atoms): 614 s on 16 vCPUs (AMD EPYC).", "r²SCAN relaxation of a fault, with single points of it and of the perfect crystal, in VASP, 2 runs (24 to 48 atoms): 585 to 2,014 s each on 32 vCPUs (AMD EPYC, Intel Xeon).", "a search of a guest's sites and forms on the learned potential PET-MAD (288 atoms): 253 s on 16 vCPUs (Intel Xeon).", "r²SCAN runs of the wide cell without a guest, in VASP, 2 runs (288 atoms): 966 to 6,563 s each on 32 vCPUs (AMD EPYC).", "r²SCAN relaxation and single point of a guest at one site, in VASP, 28 runs (289 atoms): 3,006 to 8,986 s each on 32 vCPUs (AMD EPYC, Intel Xeon).", "HSE06 single points on r²SCAN's structures, in VASP, 3 runs (289 atoms): 2,137 to 2,642 s each on 32 vCPUs (AMD EPYC).", "PBEsol search for the perfect crystal's volume, in VASP (8 atoms): 41 s on 16 vCPUs (AMD EPYC).", "PBEsol single points on r²SCAN's structures, in VASP, 3 runs (289 atoms): 391 to 425 s each on 32 vCPUs (AMD EPYC)."]}